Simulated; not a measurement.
{"property": "local vibrational modes of a defect", "host": "4H-SiC", "formula": "SiC", "defect": "B on a site of Si paired with a vacancy of C", "symbol": "B_Si–v_C", "charge": "0", "space_group_of_the_host": "P6_3mc", "series": ["Local modes of B on a site of Si paired with another defect, in 4H-SiC", "Local modes of B_Si–v_C in 4H-SiC, by charge", "Local modes of B_Si–v_C(0) across hosts"], "method": "Every value is calculated by DFT, and not measured, in the plane-wave PAW program VASP 6.6.1, and is in the meta-GGA r²SCAN unless it's under another method's name. The cell has 96 sites, on the lattice of r²SCAN in our DFT code, with one mean-value k-point, a cutoff of 500 eV and the PAW files B_GW, C_GW_new and Si. Each run began with a rough one in PBEsol. The form and spin that it starts from were the lowest at this charge in HSE06, in a search of many sites, shapes and spins in our DFT code, on an earlier build, in which this charge is stable for some Fermi levels. That leaves out states whose carrier spreads into the host's bands. Such a search misses a lower form in about 4% of cases. r²SCAN relaxed that start, and moved the light atom (B#1) by ±0.02 Å along three axes. The other force constants began as the perfect supercell's in r²SCAN, with guessed springs for new bonds. Those that a local mode needs were then calculated, by further moves along it, until at least 95% of it lay along calculated moves. That analysis is by our own code. To compare methods, the screened hybrid HSE06 and the GGAs PBEsol and RPBE were each set to relax the defect in that cell, and to move it there along the highest of those modes, up to three (only the highest of a degenerate set), allowing for a small change in their shape. All keep that one lattice. Each method's own would change its values. There is no dispersion term, spin–orbit coupling, temperature or zero-point expansion of the lattice.", "lab_check": "For modes of heavier atoms, r²SCAN passed a check against 45 measured lines in semiconductors, with none in an oxide. It found no mode for one. Its harmonic values of the rest were 2.0% off on average and 9% at worst, and its changes between defects in one host were 8% off, with the right sign in 269 of the 270 that were over 3%. HSE06 was about 2% off, and PBEsol and RPBE 3 to 4% too low. Over both H and heavier atoms, 45 isotope shifts were 4.6% off. Most of the measured lines were read in abstracts, reviews and tables, and no mode in a gap of the host's bands was among them.", "known_error": "In 95 defects in oxides, nitrides and other crystals with wide gaps, a cell of about twice this size changed local modes by 0.5% on average and 2.6% at most, but for one that relaxed otherwise. A 2×2×2 k-mesh changed those of about 120 defects by 0.2% on average and 3% at most. Harder PAW files at 950 eV changed 115 defects' modes by 0.5% on average and 7% at most. Moving every atom changed three defects' by at most 0.2%. A mode near a band's edge can count as local in one cell and not in another, and one can be missed if it's weakly localised, above all in a gap, or if it lies mostly on a displaced neighbour. Under 1,000 cm⁻¹ HSE06's values, which come from its forces, are now and then rough. ", "definitions": "A local mode here lies outside the perfect crystal's phonon bands (over 1% above their top, or in a gap and 2.5% clear of them), and has at least 30% of its kinetic energy on the light atoms and their neighbours. The defect's other atoms may have modes of their own, which are given apart, and only where they were calculated and lie over 2% above the bands. The point group is that of the atoms within about 3 Å of the defect, to 0.05 Å. Modes that it makes degenerate are given as one, at their mean, since the cell's shape and its k-points can split them, and can lower the point group too. Wavenumbers are harmonic unless they're called anharmonic, and are for each element's commonest isotope. Whether a mode shows in infrared absorption or Raman scattering isn't calculated. A light atom's force constants and own wavenumbers are with every other atom held, along its three principal axes, and aren't lines of a spectrum. Its quartiles are those of the wavenumbers among which its kinetic energy along that axis is shared once all atoms move. Inside the host's bands these are rough, since they rest mostly on the perfect crystal's force constants, and are no sharp lines. A small v is a vacancy.", "structure_in_r²SCAN": {"shape": "One B lies 0.45 Å from a 4-fold site of Si, with 3 C at 1.63 to 1.65 Å. A 4-fold site of C is empty, 2.33 Å from the B.", "point_group": "Cs", "atoms_Å": {"B#1": "0.000 0.000 0.000", "C#2": "1.407 0.428 -0.715", "C#3": "-1.408 0.430 -0.714", "C#4": "-0.001 -0.388 1.600", "C#5": "-2.978 -2.205 -0.771", "C#6": "2.978 -2.204 -0.776", "Si#7": "-0.003 -2.217 -2.736"}, "largest_force_left_eV/Å": 0.008}, "electrons_in_r²SCAN": {"net_spin_μB": 1, "moments_in_the_atoms'_spheres_μB": {"Si#7": 0.2}, "least_gap_within_one_spin_at_the_k_point_eV": 1.18, "energies_of_other_net_spins_above_it_unrelaxed_eV": {"3 μB": 2.84}}, "top_of_the_host's_phonon_bands_in_r²SCAN": "956 cm⁻¹, from the force constants of a perfect cell of 160 sites. Those lack the long-range field of the longest longitudinal optical waves, which may lie higher, or in a gap. Without that field a gap among the optical bands can also close, and a mode in it then isn't listed.", "local_modes": [{"r²SCAN_wavenumber_cm⁻¹": 713, "degeneracy": 1, "lies": "in the gap between the host's phonon bands, from 627 to 740 cm⁻¹", "motion": "It's mostly a motion of other atoms, with under a tenth of its kinetic energy on B#1.", "shares_of_its_kinetic_energy": {"C#3": 0.27, "C#2": 0.22, "C#5": 0.1, "C#6": 0.06, "C#4": 0.04, "B#1": 0.03}, "moves_for_a_longest_of_1": {"B#1": "0.33 0.02 0.05", "C#2": "-0.16 -0.84 -0.27", "C#3": "-0.21 0.91 0.36", "C#4": "0.37 -0.13 -0.09", "C#5": "-0.59 0.05 -0.03", "C#6": "-0.44 -0.10 0.06", "Si#7": "-0.07 0.01 0.00"}, "changes_of_bonds_with_those_moves": {"B#1–C#2": -0.51, "B#1–C#3": 0.56}, "isotopes_in_r²SCAN": [{"change": "¹⁰B in place of ¹¹B at B#1", "wavenumber_cm⁻¹": 714, "shift_cm⁻¹": 0.9}], "by_method_cm⁻¹": {"r²SCAN": 713, "HSE06": 718, "PBEsol": 703, "RPBE": 707}, "methods'_range_as_%_of_their_mean": 2.2}, {"r²SCAN_wavenumber_cm⁻¹": 706, "degeneracy": 1, "lies": "in the gap between the host's phonon bands, from 627 to 740 cm⁻¹", "motion": "It's mostly a motion of other atoms, with under a tenth of its kinetic energy on B#1.", "shares_of_its_kinetic_energy": {"C#4": 0.31, "C#6": 0.13, "C#5": 0.08, "C#2": 0.08, "B#1": 0.04, "C#3": 0.03}, "moves_for_a_longest_of_1": {"B#1": "0.04 -0.04 -0.34", "C#2": "-0.10 -0.39 -0.31", "C#3": "0.09 -0.16 -0.25", "C#4": "0.01 0.85 0.52", "C#5": "0.51 -0.04 0.03", "C#6": "-0.64 -0.06 0.07"}, "changes_of_bonds_with_those_moves": {"B#1–C#2": -0.23, "B#1–C#3": -0.11, "B#1–C#4": 0.63}, "isotopes_in_r²SCAN": [{"change": "¹⁰B in place of ¹¹B at B#1", "wavenumber_cm⁻¹": 707, "shift_cm⁻¹": 1.2}, {"change": "¹³C in place of ¹²C at C#4", "wavenumber_cm⁻¹": 699, "shift_cm⁻¹": -6.8}], "by_method_cm⁻¹": {"r²SCAN": 706, "HSE06": 711, "PBEsol": 699, "RPBE": 701}, "methods'_range_as_%_of_their_mean": 1.7}], "light_atoms_in_r²SCAN": [{"atom": "B#1", "neighbours_Å": {"C#2": 1.635, "C#3": 1.636, "C#4": 1.646}, "principal_axes": [{"axis": "-1.00 -0.01 0.03", "force_constant_eV/Å²": 23.0, "own_wavenumber_cm⁻¹": 753, "quartiles_cm⁻¹": [560, 790, 950]}, {"axis": "-0.03 0.33 -0.94", "force_constant_eV/Å²": 22.1, "own_wavenumber_cm⁻¹": 739, "quartiles_cm⁻¹": [550, 710, 940]}, {"axis": "0.00 0.94 0.33", "force_constant_eV/Å²": 14.7, "own_wavenumber_cm⁻¹": 603, "quartiles_cm⁻¹": [540, 580, 620]}]}], "bonds_by_method_Å": {"mean from B#1 to C#2, C#3 and C#4": {"r²SCAN": 1.639, "HSE06": 1.636, "PBEsol": 1.632, "RPBE": 1.633}}, "host_crystal": {"primitive_cell_Å": ["3.0779 0.0000 0.0000", "-1.5390 2.6655 0.0000", "0.0000 0.0000 10.0772"], "supercell_matrices": {"96 sites": [[4, 2, 0], [-2, 2, 0], [1, 2, 1]]}}, "run_times": ["r²SCAN relaxation, force constants and local modes, in VASP, in the small cell (95 atoms): 5,086 s on 16 vCPUs (AMD EPYC).", "HSE06 relaxation and displacements, in VASP, in the small cell (95 atoms): 1,981 s on 32 vCPUs (AMD EPYC).", "PBEsol relaxation and displacements, in VASP, in the small cell (95 atoms): 464 s on 16 vCPUs (AMD EPYC).", "RPBE relaxation and displacements, in VASP, in the small cell (95 atoms): 511 s on 16 vCPUs (AMD EPYC).", "r²SCAN single point at another spin, in VASP, in the small cell (95 atoms): 161 s on 16 vCPUs (Intel Xeon)."]}